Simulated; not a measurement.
{"material": "Pm-3m FeNi₃(110) on P3₁21 Te(10-10)", "family": "metals on semiconductors and insulators", "design": {"substrate": "Te", "film": "FeNi3", "fit": 1}, "method": "One abrupt interface between two stoichiometric slabs in vacuum, at 0 K, with the film strained to the substrate. Indices are on the axes of each space group's standard setting. Each crystal was relaxed beforehand in r²SCAN+rVV10 in VASP. The learned potential PET-MAD ranked its faces and endings, and with D3 chose the arrangement, and but for magnetic metals and some other magnets set the film's thinning and inner displacements and each slab's far face, which DFT holds as they are. r²SCAN+rVV10 in our DFT code (PAW, 480 eV, dipole correction) relaxed up to 6 Å on each side of the interface, and the same atoms of each slab alone, for up to three pairs of endings. The values are those of the pair with the highest work of separation less the cost of its two cuts, which is the potential's less what the bare slabs gain in DFT. Band edges are those of the unstrained bulk crystals in HSE06, plus any spin–orbit shift from r²SCAN in VASP, lined up by the atoms' potentials in each slab's middle, and followed to the interface along any field there.", "check_against_measurements": {"summary": "The barriers were compared with published measurements on 249 pairs, whatever face was measured and with a pair's two barriers related by its measured gap, and were 0.45 eV off for electrons and 0.53 for holes (root mean square), with the largest misses on wide gaps. Their differences between two substrates under one metal beat predicting none, though for electrons only narrowly without the gaps of over 5 eV, but those between two metals on one substrate didn't: they were 0.44 eV off against 0.38, though 70% of those measured at 0.2 eV or more had the right sign. The works were compared with those of 62 pairs, mostly from liquid drops on ceramics or glass and then raised by 28% (the median by which the solid metals' calculated surface energies exceed their liquids' measured surface tensions), and were 0.76 J/m² too high on average, most of all on nitrides, SiC and diamond, and their differences were worse than predicting none (1.04 against 0.54 J/m²). The dipole is unchecked. Where two metals' barriers were calculated to differ by 0.65 eV or more, the measured difference was typically a third of that, so a ranking of metals is the calculation's, and may not hold in real contacts. The 25 electron barriers that were calculated at 0.6 eV or less, with 1.5 eV or more for holes, were 0.5 eV too low on average. About a fifth of the library was added after this comparison: most of its magnets, ordered alloys and semimetals, every crystal of over 24 atoms, and those with Pr, Nd or a noble gas. Eleven electron barriers with those metals, seven of them Cr's, were then 0.77 eV off, or 0.43 without Cr on BN, which was 2.2 eV too low. Three more were stopped unfinished.", "properties": {"electron barrier": {"bar": "missed, with an error in a change of substrate of 0.63 eV, against a bar of 0.40 and 1.31 for predicting no change", "least_change_taken_as_resolved": "0.65 eV"}, "hole barrier": {"bar": "missed, with an error in a change of substrate of 0.80 eV, against a bar of 0.40 and 1.71 for predicting no change", "least_change_taken_as_resolved": "0.8 eV"}}, "failed": {"a barrier's change between two metals on one substrate": "an error of 0.44 eV, against a bar of 0.40 and 0.38 for predicting no change", "work of separation": "an error in a change of 1.04 J/m², against a bar of 0.45 and 0.54 for predicting no change"}}, "known_limit": "Against measurements of liquid metals on crystals with a gap, this method's works of separation did worse than predicting no change. They are those of ideal, clean faces, and can be many times the measured ones, above all on diamond, SiC and nitrides.", "warnings": ["Nothing tests how far the two crystals would react in time, or whether this interface could be grown. Other faces, endings or oxygen contents can give very different values."], "caution": "Some of these results are doubtful; see the notes after them.", "substrate": {"formula": "Te", "space_group": "P3_121", "lattice_lengths_A": [4.467, 4.467, 5.95], "face": "(10-10)", "cells_in_the_ending": 1, "outer_planes_before_relaxing": "Te, Te at 1.0 Å, Te at 2.1 Å", "hse06_gap_eV": 0.41, "r2scan_rvv10_gap_without_spin_orbit_coupling_eV": 0.34, "spin_orbit_coupling_included": true, "bare_ionisation_energy_eV": 4.7, "bare_electron_affinity_eV": 4.29}, "film": {"formula": "FeNi3", "space_group": "Pm-3m", "lattice_lengths_A": [3.505, 3.505, 3.505], "face": "(110)", "cells_in_the_ending": 1, "outer_planes_before_relaxing": "Ni₂, FeNi at 1.2 Å, Ni₂ at 2.5 Å", "on_the_relaxed_bare_face": "each element's outermost atom lies at a depth of 0.0 Å for Ni and 1.1 Å for Fe", "note": "The lattice lengths are the unstrained crystal's, and the bare levels the strained film's.", "bare_work_function_eV": 4.39}, "fit": "3 cells of FeNi₃(110) on 2 of Te(10-10), with [1-11] along [0001], in 53.2 Å² and 96 atoms; the film is strained by +4.1% and −2.0% in the plane and −1.1% along its normal", "values": {"electron_barrier_eV": 0.29, "hole_barrier_eV": 0.13, "work_of_separation_J_per_m2": 2.66, "shortest_distance_across_A": 2.44, "interface_dipole_eV": -0.19}, "standard_errors": {}, "definitions": {"electron_barrier_eV": "The substrate's conduction edge less the Fermi level.", "hole_barrier_eV": "The Fermi level less the substrate's valence edge.", "work_of_separation_J_per_m2": "The energy to part the interface into two relaxed slabs, with the film still strained.", "shortest_distance_across_A": "The shortest distance between an atom of the substrate and one of the film.", "interface_dipole_eV": "How far joining raises the film's levels against the substrate's, from where a common vacuum level puts them."}, "search": ["the learned potential PET-MAD, with D3's dispersion, relaxed 32 placings of 2 pairs of endings, and has a work of separation of 2.98 J/m² for this one", "Te ends, before relaxing and in one cell of its face, in Te, Te at 1.0 Å, Te at 2.1 Å", "FeNi₃ ends, before relaxing and in one cell of its face, in Ni₂, FeNi at 1.2 Å, Ni₂ at 2.5 Å", "the potential has no spin, and was given Cr in place of Fe", "in the search, ferromagnetic FeNi₃ kept its bulk's structure throughout"], "other_endings": ["in the same DFT with FeNi₃ ending in FeNi, Ni₂ at 1.2 Å, FeNi at 2.5 Å, which ranks 0.42 J/m² behind: electron barrier 0.31 eV, hole barrier 0.10 eV, dipole −0.49 eV and work of separation 2.20 J/m², with a bare work function of 4.11 eV for FeNi₃ and Ni–Te nearest across (its joined cell's furthest atom, of Te, moved 2.91 Å; less sure, for a rearranged joined cell)"], "bonding": "shortest distance across 2.44 Å (Ni–Te, the film's atom first); contacts within 1.17 times their covalent radii and 0.7 Å of both atoms' shortest: Ni–Te 33.9 per nm² at 2.44–2.83 Å, Fe–Te 3.8 per nm² at 2.75–2.78 Å", "structure": {"cell_A": [[0.0, 5.95, 0.0], [-8.933, 0.0, 0.0], [0.0, 0.0, 48.0]], "symbols": "Te Te Te Te Te Te Te Te Te Te Te Te Te Te Te Te Te Te Te Te Te Te Te Te Te Te Te Te Te Te Te Te Te Te Te Te Fe Ni Ni Ni Fe Ni Ni Ni Fe Ni Ni Ni Fe Ni Ni Ni Fe Ni Ni Ni Fe Ni Ni Ni Fe Ni Ni Ni Fe Ni Ni Ni Fe Ni Ni Ni Fe Ni Ni Ni Fe Ni Ni Ni Fe Ni Ni Ni Fe Ni Ni Ni Fe Ni Ni Ni Fe Ni Ni Ni", "substrate_atoms": 36, "positions_from_the_learned_potential_A": [[-1.72, 5.84, 7.0], [-3.4, 1.9, 7.91], [-1.65, 3.88, 9.02], [-3.89, 5.94, 10.92], [-1.18, 1.98, 11.93], [-3.87, 3.97, 12.96], [-1.64, 0.0, 14.77], [-3.42, 1.98, 15.8], [-1.64, 3.97, 16.83], [-3.87, 0.0, 18.64], [-1.18, 1.98, 19.67], [-3.87, 3.97, 20.69], [-1.64, 0.0, 22.51], [-3.42, 1.98, 23.54], [-1.23, 4.47, 24.81], [-4.27, 0.81, 25.88], [-1.91, 1.72, 28.5], [-3.86, 4.33, 28.53], [-6.18, 5.84, 7.0], [-7.86, 1.9, 7.91], [-6.12, 3.88, 9.02], [-8.36, 5.94, 10.92], [-5.65, 1.98, 11.93], [-8.34, 3.97, 12.96], [-6.11, 0.0, 14.77], [-7.88, 1.98, 15.8], [-6.11, 3.97, 16.83], [-8.34, 0.0, 18.64], [-5.65, 1.98, 19.67], [-8.34, 3.97, 20.69], [-6.11, 0.0, 22.51], [-7.88, 1.98, 23.54], [-5.7, 4.46, 24.8], [-8.75, 0.79, 25.9], [-6.51, 1.88, 28.57], [-8.49, 4.53, 28.43], [-3.67, 4.06, 41.0], [-5.15, 0.09, 41.0], [-2.92, 0.09, 39.78], [-1.43, 4.06, 39.78], [-2.18, 2.07, 38.55], [-3.67, 4.06, 38.55], [-1.43, 4.06, 37.33], [-2.92, 0.09, 37.33], [-3.67, 4.06, 36.1], [-2.18, 2.07, 36.1], [-2.92, 0.09, 34.88], [-1.43, 4.06, 34.88], [-2.18, 2.07, 33.65], [-3.67, 4.06, 33.65], [-1.43, 4.06, 32.43], [-2.92, 0.09, 32.43], [-3.67, 4.06, 31.2], [-2.18, 2.07, 31.2], [-2.92, 0.09, 29.98], [-1.43, 4.06, 29.98], [-0.69, 0.09, 41.0], [-2.18, 2.07, 41.0], [-8.88, 2.07, 39.78], [-7.39, 0.09, 39.78], [-8.13, 4.06, 38.55], [-0.69, 0.09, 38.55], [-7.39, 0.09, 37.33], [-8.88, 2.07, 37.33], [-0.69, 0.09, 36.1], [-8.13, 4.06, 36.1], [-8.88, 2.07, 34.88], [-7.39, 0.09, 34.88], [-8.13, 4.06, 33.65], [-0.69, 0.09, 33.65], [-7.39, 0.09, 32.43], [-8.88, 2.07, 32.43], [-0.69, 0.09, 31.2], [-8.13, 4.06, 31.2], [-8.88, 2.07, 29.98], [-7.39, 0.09, 29.98], [-6.64, 2.07, 41.0], [-8.13, 4.06, 41.0], [-5.9, 4.06, 39.78], [-4.41, 2.07, 39.78], [-5.15, 0.09, 38.55], [-6.64, 2.07, 38.55], [-4.41, 2.07, 37.33], [-5.9, 4.06, 37.33], [-6.64, 2.07, 36.1], [-5.15, 0.09, 36.1], [-5.9, 4.06, 34.88], [-4.41, 2.07, 34.88], [-5.15, 0.09, 33.65], [-6.64, 2.07, 33.65], [-4.41, 2.07, 32.43], [-5.9, 4.06, 32.43], [-6.64, 2.07, 31.2], [-5.15, 0.09, 31.2], [-5.9, 4.06, 29.98], [-4.41, 2.07, 29.98]], "relaxed_positions_A": [[-1.72, 5.84, 7.0], [-3.4, 1.9, 7.91], [-1.65, 3.88, 9.02], [-3.89, 5.94, 10.92], [-1.18, 1.98, 11.93], [-3.87, 3.97, 12.96], [-1.64, 0.0, 14.77], [-3.42, 1.98, 15.8], [-1.64, 3.97, 16.83], [-3.87, 0.0, 18.64], [-1.18, 1.98, 19.67], [-3.87, 3.97, 20.69], [-1.64, 0.0, 22.51], [-3.42, 1.98, 23.54], [-1.23, 4.47, 24.77], [-4.17, 0.77, 25.85], [-1.91, 1.7, 28.59], [-3.92, 4.38, 28.5], [-6.18, 5.84, 7.0], [-7.86, 1.9, 7.91], [-6.12, 3.88, 9.02], [-8.36, 5.94, 10.92], [-5.65, 1.98, 11.93], [-8.34, 3.97, 12.96], [-6.11, 0.0, 14.77], [-7.88, 1.98, 15.8], [-6.11, 3.97, 16.83], [-8.34, 0.0, 18.64], [-5.65, 1.98, 19.67], [-8.34, 3.97, 20.69], [-6.11, 0.0, 22.51], [-7.88, 1.98, 23.54], [-5.69, 4.47, 24.77], [-8.64, 0.75, 25.85], [-6.44, 1.79, 28.53], [-8.45, 4.48, 28.55], [-3.67, 4.06, 41.01], [-5.16, 0.09, 41.01], [-2.92, 0.09, 39.79], [-1.43, 4.06, 39.79], [-2.18, 2.07, 38.56], [-3.67, 4.06, 38.56], [-1.43, 4.06, 37.34], [-2.92, 0.09, 37.34], [-3.67, 4.06, 36.11], [-2.18, 2.07, 36.11], [-2.92, 0.09, 34.89], [-1.43, 4.06, 34.88], [-2.17, 2.08, 33.65], [-3.67, 4.06, 33.66], [-1.44, 4.07, 32.4], [-2.92, 0.09, 32.46], [-3.72, 4.06, 31.25], [-2.18, 2.05, 31.24], [-2.98, 0.08, 30.06], [-1.57, 3.99, 29.9], [-0.69, 0.09, 41.01], [-2.18, 2.07, 41.01], [-8.88, 2.07, 39.79], [-7.39, 0.09, 39.79], [-8.13, 4.06, 38.56], [-0.69, 0.09, 38.56], [-7.39, 0.09, 37.34], [-8.88, 2.07, 37.34], [-0.69, 0.09, 36.11], [-8.13, 4.06, 36.11], [-8.88, 2.07, 34.88], [-7.39, 0.09, 34.89], [-8.15, 4.05, 33.64], [-0.69, 0.09, 33.63], [-7.4, 0.1, 32.46], [-8.88, 2.07, 32.4], [-0.69, 0.1, 31.09], [-8.15, 4.09, 31.24], [-8.76, 2.17, 29.91], [-7.36, 0.11, 30.06], [-6.65, 2.07, 41.01], [-8.13, 4.06, 41.01], [-5.9, 4.06, 39.79], [-4.41, 2.07, 39.79], [-5.16, 0.09, 38.56], [-6.65, 2.07, 38.56], [-4.41, 2.07, 37.34], [-5.9, 4.06, 37.34], [-6.65, 2.07, 36.11], [-5.16, 0.09, 36.11], [-5.9, 4.06, 34.89], [-4.41, 2.07, 34.89], [-5.16, 0.09, 33.63], [-6.65, 2.08, 33.67], [-4.4, 2.06, 32.43], [-5.91, 4.07, 32.43], [-6.61, 2.08, 31.26], [-5.16, 0.1, 31.18], [-6.01, 4.03, 29.91], [-4.33, 2.12, 29.92]], "largest_force_eV_per_A": 0.052}, "notes_on_the_results": {"warnings": ["The joined cell has rearranged, moving an atom of Te in Te by 1.4 Å, and another search could end elsewhere."]}, "run_times": ["structure search with the learned potential PET-MAD and D3 (96 atoms): 183 s on 16 vCPUs (AMD EPYC).", "r²SCAN+rVV10 potentials and edges of a bulk crystal in our DFT code (3 atoms): 4 s on 16 vCPUs (AMD EPYC).", "HSE06 band edges of a bulk crystal in our DFT code (3 atoms): 7 s on 16 vCPUs (AMD EPYC).", "r²SCAN+rVV10 relaxation of a slab in our DFT code, 5 runs (36 to 96 atoms): 52 to 2,676 s each on 16 vCPUs (AMD EPYC, Intel Xeon).", "r²SCAN+rVV10 single point of a slab in our DFT code, 2 runs (96 atoms): 595 to 655 s each on 60 vCPUs (Intel Xeon).", "r²SCAN+rVV10 single point of a slab in our DFT code, 3 runs (36 to 60 atoms): 61 to 349 s each on 16 vCPUs (AMD EPYC, Intel Xeon)."]}